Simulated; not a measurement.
{"property": "local vibrational modes of a defect", "host": "β-Ga₂O₃", "formula": "Ga2O3", "defect": "Be on a site of Ga paired with Zr on a site of Ga", "symbol": "Be_Ga–Zr_Ga", "charge": "0", "space_group_of_the_host": "C2/m", "series": ["Local modes of Be on a site of Ga paired with another defect, in β-Ga₂O₃", "Local modes of Be_Ga–Zr_Ga in β-Ga₂O₃, by charge", "Local modes of Be_Ga–Zr_Ga(0) across hosts"], "method": "Every value is calculated by DFT, and not measured, in the plane-wave PAW program VASP 6.6.1, and is in the meta-GGA r²SCAN unless it's under another method's name. The cell has 80 sites, on the lattice of r²SCAN in our DFT code, with one mean-value k-point, a cutoff of 500 eV and the PAW files Be, Ga_d_GW, O_GW_new and Zr_sv_GW. Each run began with a rough one in PBEsol. The form and spin that it starts from were the lowest at this charge in HSE06, in a search of many sites, shapes and spins in our DFT code, on an earlier build, in which this charge is stable for some Fermi levels. That leaves out states whose carrier spreads into the host's bands. Such a search misses a lower form in about 4% of cases. r²SCAN relaxed that start, and moved the light atom (Be#1) by ±0.02 Å along three axes. The other force constants began as the perfect supercell's in r²SCAN, with guessed springs for new bonds. Those that a local mode needs were then calculated, by further moves along it, until at least 95% of it lay along calculated moves. That analysis is by our own code. To compare methods, the screened hybrid HSE06 and the GGAs PBEsol and RPBE were each set to relax the defect in that cell, and to move one light atom there along its stiffest axis. All keep that one lattice. Each method's own would change its values. There is no dispersion term, spin–orbit coupling, temperature or zero-point expansion of the lattice.", "lab_check": "For modes of heavier atoms, r²SCAN passed a check against 45 measured lines in semiconductors, with none in an oxide. It found no mode for one. Its harmonic values of the rest were 2.0% off on average and 9% at worst, and its changes between defects in one host were 8% off, with the right sign in 269 of the 270 that were over 3%. HSE06 was about 2% off, and PBEsol and RPBE 3 to 4% too low. Over both H and heavier atoms, 45 isotope shifts were 4.6% off. Most of the measured lines were read in abstracts, reviews and tables, and no mode in a gap of the host's bands was among them.", "known_error": "In 95 defects in oxides, nitrides and other crystals with wide gaps, a cell of about twice this size changed local modes by 0.5% on average and 2.6% at most, but for one that relaxed otherwise. A 2×2×2 k-mesh changed those of about 120 defects by 0.2% on average and 3% at most. Harder PAW files at 950 eV changed 115 defects' modes by 0.5% on average and 7% at most. Moving every atom changed three defects' by at most 0.2%. A mode near a band's edge can count as local in one cell and not in another, and one can be missed if it's weakly localised, above all in a gap, or if it lies mostly on a displaced neighbour. Under 1,000 cm⁻¹ HSE06's values, which come from its forces, are now and then rough. ", "definitions": "A local mode here lies outside the perfect crystal's phonon bands (over 1% above their top, or in a gap and 2.5% clear of them), and has at least 30% of its kinetic energy on the light atoms and their neighbours. The defect's other atoms may have modes of their own, which are given apart, and only where they were calculated and lie over 2% above the bands. The point group is that of the atoms within about 3 Å of the defect, to 0.05 Å. Modes that it makes degenerate are given as one, at their mean, since the cell's shape and its k-points can split them, and can lower the point group too. Wavenumbers are harmonic unless they're called anharmonic, and are for each element's commonest isotope. Whether a mode shows in infrared absorption or Raman scattering isn't calculated. A light atom's force constants and own wavenumbers are with every other atom held, along its three principal axes, and aren't lines of a spectrum. Its quartiles are those of the wavenumbers among which its kinetic energy along that axis is shared once all atoms move. Inside the host's bands these are rough, since they rest mostly on the perfect crystal's force constants, and are no sharp lines. A small v is a vacancy.", "structure_in_r²SCAN": {"shape": "One Be lies on a 4-fold site of Ga, with 4 O at 1.63 to 1.74 Å. One Zr lies on a 6-fold site of Ga, with 6 O at 1.97 to 2.30 Å. Those two atoms are 3.16 Å apart.", "point_group": "C1", "atoms_Å": {"Be#1": "0.000 0.000 0.000", "O#2": "0.898 -1.338 0.212", "O#3": "0.870 1.430 0.086", "O#4": "-1.296 0.050 1.140", "O#5": "-0.494 -0.091 -1.661", "Zr#6": "-0.164 1.502 -2.775"}, "largest_force_left_eV/Å": 0.008}, "electrons_in_r²SCAN": {"net_spin_μB": 0, "least_gap_within_one_spin_at_the_k_point_eV": 3.96, "energies_of_other_net_spins_above_it_unrelaxed_eV": {"2 μB": 4.0}}, "top_of_the_host's_phonon_bands_in_r²SCAN": "809 cm⁻¹, from the force constants of a perfect cell of 170 sites. Those lack the long-range field of the longest longitudinal optical waves, which may lie higher, or in a gap. Without that field a gap among the optical bands can also close, and a mode in it then isn't listed.", "local_modes": "In r²SCAN none was found about Be#1, whose motion is shared among the host's own modes, or only weakly localised.", "light_atoms_in_r²SCAN": [{"atom": "Be#1", "neighbours_Å": {"O#2": 1.626, "O#3": 1.676, "O#4": 1.726, "O#5": 1.736}, "principal_axes": [{"axis": "-0.28 0.95 -0.15", "force_constant_eV/Å²": 15.7, "own_wavenumber_cm⁻¹": 688, "quartiles_cm⁻¹": [580, 730, 790]}, {"axis": "0.96 0.28 0.02", "force_constant_eV/Å²": 10.8, "own_wavenumber_cm⁻¹": 572, "quartiles_cm⁻¹": [480, 560, 640]}, {"axis": "-0.06 0.13 0.99", "force_constant_eV/Å²": 8.45, "own_wavenumber_cm⁻¹": 505, "quartiles_cm⁻¹": [440, 520, 550]}]}], "own_wavenumber_of_Be#1_along_its_stiffest_axis": {"by_method_cm⁻¹": {"r²SCAN": 688, "HSE06": 700, "PBEsol": 689, "RPBE": 699}, "methods'_range_as_%_of_their_mean": 1.9}, "bonds_by_method_Å": {"mean from Be#1 to O#2 and O#3": {"r²SCAN": 1.651, "HSE06": 1.65, "PBEsol": 1.653, "RPBE": 1.649}}, "host_crystal": {"primitive_cell_Å": ["0.0000 3.0398 0.0000", "-1.3888 0.0000 5.6410", "6.1283 -1.5199 0.0022"], "supercell_matrices": {"80 sites": [[-1, 1, -1], [2, 0, -1], [-3, -1, -1]]}}, "run_times": ["r²SCAN relaxation, force constants and local modes, in VASP, in the small cell (80 atoms): 3,355 s on 16 vCPUs (Intel Xeon).", "HSE06 relaxation and displacements, in VASP, in the small cell (80 atoms): 2,380 s on 32 vCPUs (AMD EPYC).", "PBEsol relaxation and displacements, in VASP, in the small cell (80 atoms): 445 s on 16 vCPUs (Intel Xeon).", "RPBE relaxation and displacements, in VASP, in the small cell (80 atoms): 416 s on 16 vCPUs (Intel Xeon).", "r²SCAN single point at another spin, in VASP, in the small cell (80 atoms): 265 s on 16 vCPUs (Intel Xeon)."]}